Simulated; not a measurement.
{"series": "Adsorption of RuCp2 on α-Al₂O₃(1-102)", "what_changes": "how the surface is ended", "about": "These values are gathered from the members' own records, and the series may have further members that aren't given here. A pair of members is compared in the methods that have both. The methods disagree on it if two put it in opposite orders, each by more than any stated margin, and it's otherwise too close to tell if one is within that margin. Signs are counted likewise. A percentage is null where the mean size is within the margin. Agreement between methods doesn't show that they're right.", "quantities": [{"quantity": "adsorption energy, in eV", "methods_and_checks": ["Plane-wave PAW DFT, with one adsorbate in a periodic slab's cell. A learned potential proposed the poses, r²SCAN+rVV10 relaxed the best, and the other functionals took its lowest structure, which they relaxed again on metals and left as it was elsewhere, so another form may be lower in them. Each value is for the lowest structure found in which the adsorbate stays whole, counted from the clean slab and the free adsorbate, and is negative for binding. A member that reacted in every start, or in effect in its lowest structure, is missing. Reactions weren't searched for and no barrier was calculated, so a member with no remark on a lower product may be only metastable too. Members can also differ in their cell, as each one's coverage shows, and unlike surfaces in their slab's thickness and in how fully they're ended."], "members": [{"member": "bare α-Al₂O₃(1-102)", "note": "0.8 per nm²; no bond to the surface; its class is unchecked against measurements", "r²SCAN+rVV10": -0.8, "rev-vdW-DF2": -0.64, "RPBE-D3": -0.77, "HSE06-D3": -0.98, "ωB97M-V": -0.89}, {"member": "fluorinated α-Al₂O₃(1-102), with 8.2 terminal F and 8.2 bridging F per nm²", "note": "0.8 per nm²; Ru bonded to the surface's Al at 2.47 Å, with 3 Al–F bonds of the slab opened, reaching below the outermost atoms; counted from another form of the clean slab, 0.64 eV below its first in r²SCAN+rVV10; counted from a metastable form of the clean slab; its class is unchecked against measurements; its own record has a doubt", "r²SCAN+rVV10": -2.38, "rev-vdW-DF2": -2.21, "RPBE-D3": -2.49, "HSE06-D3": -2.45, "ωB97M-V": -2.39}, {"member": "hydroxylated α-Al₂O₃(1-102), with 4.1 terminal OH and 4.1 bridging OH per nm²", "note": "0.8 per nm²; no bond to the surface; counted from a metastable form of the clean slab; its class is unchecked against measurements", "r²SCAN+rVV10": -0.81, "rev-vdW-DF2": -0.7, "RPBE-D3": -0.85, "HSE06-D3": -0.9, "ωB97M-V": -0.84}], "agreement": {"margin": 0.05, "all methods": {"on_each_member's_sign": {"agree": 3, "disagree": 0}, "on_each_pair's_order": {"agree": 2, "disagree": 1}}, "rev-vdW-DF2 against r²SCAN+rVV10": {"on_each_member's_sign": {"agree": 3, "disagree": 0}, "on_each_pair's_order": {"agree": 2, "disagree": 0, "too_close_to_tell": 1}, "mean_difference": 0.147, "mean_absolute_difference_as_percent_of_the_mean_size": 11.0, "mean_absolute_difference_in_changes_between_members_as_percent_of_their_mean_size": 3.8}, "RPBE-D3 against r²SCAN+rVV10": {"on_each_member's_sign": {"agree": 3, "disagree": 0}, "on_each_pair's_order": {"agree": 2, "disagree": 0, "too_close_to_tell": 1}, "mean_difference": -0.04, "mean_absolute_difference_as_percent_of_the_mean_size": 4.5, "mean_absolute_difference_in_changes_between_members_as_percent_of_their_mean_size": 8.9}, "HSE06-D3 against r²SCAN+rVV10": {"on_each_member's_sign": {"agree": 3, "disagree": 0}, "on_each_pair's_order": {"agree": 2, "disagree": 0, "too_close_to_tell": 1}, "mean_difference": -0.113, "mean_absolute_difference_as_percent_of_the_mean_size": 8.5, "mean_absolute_difference_in_changes_between_members_as_percent_of_their_mean_size": 7.0}, "ωB97M-V against r²SCAN+rVV10": {"on_each_member's_sign": {"agree": 3, "disagree": 0}, "on_each_pair's_order": {"agree": 2, "disagree": 0, "too_close_to_tell": 1}, "mean_difference": -0.0433, "mean_absolute_difference_as_percent_of_the_mean_size": 3.3, "mean_absolute_difference_in_changes_between_members_as_percent_of_their_mean_size": 5.1}}}]}